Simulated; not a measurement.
{"formula": "Cs2SbH", "space_group": "Pnma", "property": "Bader charges", "method": {"name": "r²SCAN+rVV10, with Bader's analysis of the density", "program": "our DFT code", "known_error": "In our tests on over 100 crystals, our DFT code's and VASP's mean charges of an element differed by 0.01 e in the median, and by about 0.3 e at most, in perchlorates, where our DFT code's match a calculation with all the electrons."}, "notes": ["A Bader charge is not an oxidation state: in a salt it's usually smaller, and in an alloy it also counts how the atoms share the space.", "Our own script averages the atoms' charges, and gives any maximum of the density on a bond between two like atoms of a non-metal or metalloid to those atoms.", "The values leave out spin–orbit coupling.", "The remaining notes are on the crystal's structure and ground state.", "The gap in r²SCAN+rVV10 is typically 20 to 30% too narrow, by our tests."], "structure": {"cell": {"a": 12.713, "b": 9.281, "c": 6.338}, "sites": [["Cs", "8d", 0.1281, 0.0007, 0.2259], ["Sb", "4c", 0.3777, 0.25, 0.2277], ["H", "4c", 0.2807, 0.25, 0.4217]], "relaxed_in": "r²SCAN+rVV10", "starting_structure": "a guess, made by putting other elements into another crystal's structure, and relaxing or resizing it with learned potentials"}, "values": {"mean_charges_e": {"Cs": 0.72, "Sb": -1.0, "H": -0.44}, "mean_basin_volumes_Å3": {"Cs": 44.9, "Sb": 63.8, "H": 12.5}}, "ground_state": {"method": "r²SCAN+rVV10", "program": "our DFT code", "energy_above_hull_meV_per_atom": 4, "magnetic_order": "none"}, "notes_on_the_results": {"notes": ["The basins leave out 11% of the cell, where the density is under 0.001 electrons per bohr³."]}, "run_times": {"this_property": ["Our DFT code, r²SCAN+rVV10 single point with Bader charges (16 atoms, 48 k-points): 16 s on 16 vCPUs (AMD EPYC)."]}}